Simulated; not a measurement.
{"series": "H at the Σ5 (310)[001] symmetric tilt boundary of fcc metals", "what_changes": "the host", "about": "These values are gathered from the members' own records, and the series may have further members that aren't given here. A pair of members is compared in the methods that have both. The methods disagree on it if two put it in opposite orders, each by more than any stated margin, and it's otherwise too close to tell if one is within that margin. Signs are counted likewise. A percentage is null where the mean size is within the margin. Agreement between methods doesn't show that they're right.", "quantities": [{"quantity": "segregation energy, in eV: the guest's lowest form at the boundary less its lowest in the bulk, so negative where it's bound", "methods_and_checks": [{"for": ["Al", "Cu", "Rh", "Ir", "Au"], "about": "r²SCAN relaxations, from a learned potential's search, with the other methods as single points on those structures, scaled to their own lattices. They're at 0 K, with one guest in a small periodic cell. In our tests on 14 cases in metals, twice the area moved the lowest segregation energy by 0.04 eV on average (6% of the mean size, and at most 0.20 eV), and the change in the work of separation by 0.05 eV on average (5% of the mean size, and at most 0.39 eV). Harder searches on other potentials found a form over 0.05 eV lower, in the bulk or at the boundary, in none of 40 random cases, and on the faces in 1 of 40. This sort missed its lab check, of segregation energies in metals. Differences between guests' enthalpies in one metal were off by 0.43 eV, or 139% of their measured size. The median of three of our higher-energy boundaries stood for a polycrystal. Ours is the lowest site's energy at 0 K, while a measurement is made hot, and averages over many sites."}, {"for": ["Ni"], "about": "In our tests on 14 cases in metals, twice the area moved the lowest segregation energy by 0.04 eV on average (6% of the mean size, and at most 0.20 eV), and the change in the work of separation by 0.05 eV on average (5% of the mean size, and at most 0.39 eV). Harder searches on other potentials found a form over 0.05 eV lower, in the bulk or at the boundary, in none of 40 random cases, and on the faces in 1 of 40. This sort missed its lab check, of segregation energies in metals. Differences between guests' enthalpies in one metal were off by 0.43 eV, or 139% of their measured size. The median of three of our higher-energy boundaries stood for a polycrystal. Ours is the lowest site's energy at 0 K, while a measurement is made hot, and averages over many sites."}], "members": [{"member": "Al", "r²SCAN": -0.37, "PBEsol": -0.27, "RPBE": -0.28}, {"member": "Ni"}, {"member": "Cu", "r²SCAN": -0.23, "PBEsol": -0.21, "RPBE": -0.19}, {"member": "Rh", "r²SCAN": -0.36, "PBEsol": -0.34, "RPBE": -0.3}, {"member": "Ir", "r²SCAN": -0.82, "PBEsol": -0.76, "RPBE": -0.73}, {"member": "Au", "r²SCAN": -0.38, "PBEsol": -0.38, "RPBE": -0.35}]}, {"quantity": "change in the ideal work of separation, in eV for each guest, when the boundary is parted into two free faces, with the guest in its lowest form on or just under either face", "methods_and_checks": [{"for": ["Al", "Cu", "Rh", "Ir", "Au"], "about": "r²SCAN relaxations, from a learned potential's search, with the other methods as single points on those structures, scaled to their own lattices. They're at 0 K, with one guest in a small periodic cell. In our tests on 14 cases in metals, twice the area moved the lowest segregation energy by 0.04 eV on average (6% of the mean size, and at most 0.20 eV), and the change in the work of separation by 0.05 eV on average (5% of the mean size, and at most 0.39 eV). Harder searches on other potentials found a form over 0.05 eV lower, in the bulk or at the boundary, in none of 40 random cases, and on the faces in 1 of 40. This sort passed its lab check, of the sign of a guest's effect on cohesion in metals. Most of those measurements are loose, and the size of the change is unchecked."}, {"for": ["Ni"], "about": "In our tests on 14 cases in metals, twice the area moved the lowest segregation energy by 0.04 eV on average (6% of the mean size, and at most 0.20 eV), and the change in the work of separation by 0.05 eV on average (5% of the mean size, and at most 0.39 eV). Harder searches on other potentials found a form over 0.05 eV lower, in the bulk or at the boundary, in none of 40 random cases, and on the faces in 1 of 40. This sort passed its lab check, of the sign of a guest's effect on cohesion in metals. Most of those measurements are loose, and the size of the change is unchecked."}], "members": [{"member": "Al", "r²SCAN": -0.56, "PBEsol": -0.4, "RPBE": -0.57}, {"member": "Ni"}, {"member": "Cu", "r²SCAN": -0.49, "PBEsol": -0.43, "RPBE": -0.4}, {"member": "Rh", "r²SCAN": -0.55, "PBEsol": -0.45, "RPBE": -0.48}, {"member": "Ir", "r²SCAN": -1.05, "PBEsol": -0.95, "RPBE": -0.95}, {"member": "Au", "r²SCAN": -0.54, "PBEsol": -0.52, "RPBE": -0.49}]}]}